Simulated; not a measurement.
{"formula": "BaAgIn2Ge", "space_group": "I4mm", "property": "Bader charges", "method": {"name": "r²SCAN, with Bader's analysis of the density", "program": "our DFT code", "known_error": "In our tests on over 100 crystals, our DFT code's and VASP's mean charges of an element differed by 0.01 e in the median, and by about 0.3 e at most, in perchlorates, where our DFT code's match a calculation with all the electrons."}, "notes": ["A Bader charge is not an oxidation state: in a salt it's usually smaller, and in an alloy it also counts how the atoms share the space.", "Our own script averages the atoms' charges, and gives any maximum of the density on a bond between two like atoms of a non-metal or metalloid to those atoms.", "Electrons between the atoms, as in an electride, count as an atom's unless the density has a maximum there."], "values": {"mean_charges_e": {"Ba": 1.28, "Ag": -0.58, "In": 0.08, "Ge": -0.85}, "mean_basin_volumes_Å3": {"Ba": 27.8, "Ag": 24.9, "In": 25.5, "Ge": 27.8}}, "structure": {"cell": {"a": 4.671, "c": 12.051}, "sites": [["Ba", "2a", 0, 0, 0], ["Ag", "2a", 0, 0, 0.3832], ["In", "4b", 0, 0.5, 0.2481], ["Ge", "2a", 0, 0, 0.6023]], "relaxed_in": "r²SCAN", "starting_structure": "a guess, made by putting other elements into another crystal's structure, and relaxing or resizing it with learned potentials"}, "ground_state": {"method": "r²SCAN", "program": "our DFT code", "energy_above_hull_meV_per_atom": 0, "magnetic_order": "none"}, "run_times": {"this_property": ["Our DFT code, r²SCAN single point with Bader charges (5 atoms, 800 k-points): 20 s on 4 vCPUs (AMD EPYC)."]}}